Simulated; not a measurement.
{"material": "I4/mmm TiH₂(112) on P4₂/mnm TiO₂(100)", "family": "metals on semiconductors and insulators", "design": {"substrate": "TiO2", "film": "TiH2", "fit": 1}, "method": "One abrupt interface between two stoichiometric slabs in vacuum, at 0 K, with the film strained to the substrate. Indices are on the axes of each space group's standard setting. Each crystal was relaxed beforehand in r²SCAN+rVV10 in VASP. The learned potential PET-MAD ranked its faces and endings, and with D3 chose the arrangement, and but for magnetic metals and some other magnets set the film's thinning and inner displacements and each slab's far face, which DFT holds as they are. r²SCAN+rVV10 in our DFT code (PAW, 480 eV, dipole correction) relaxed up to 6 Å on each side of the interface, and the same atoms of each slab alone, for up to three pairs of endings. The values are those of the pair with the highest work of separation less the cost of its two cuts, which is the potential's less what the bare slabs gain in DFT. Band edges are those of the unstrained bulk crystals in HSE06, plus any spin–orbit shift from r²SCAN in VASP, lined up by the atoms' potentials in each slab's middle, and followed to the interface along any field there.", "check_against_measurements": {"summary": "The barriers were compared with published measurements on 249 pairs, whatever face was measured and with a pair's two barriers related by its measured gap, and were 0.45 eV off for electrons and 0.53 for holes (root mean square), with the largest misses on wide gaps. Their differences between two substrates under one metal beat predicting none, though for electrons only narrowly without the gaps of over 5 eV, but those between two metals on one substrate didn't: they were 0.44 eV off against 0.38, though 70% of those measured at 0.2 eV or more had the right sign. The works were compared with those of 62 pairs, mostly from liquid drops on ceramics or glass and then raised by 28% (the median by which the solid metals' calculated surface energies exceed their liquids' measured surface tensions), and were 0.76 J/m² too high on average, most of all on nitrides, SiC and diamond, and their differences were worse than predicting none (1.04 against 0.54 J/m²). The dipole is unchecked. Where two metals' barriers were calculated to differ by 0.65 eV or more, the measured difference was typically a third of that, so a ranking of metals is the calculation's, and may not hold in real contacts. The 25 electron barriers that were calculated at 0.6 eV or less, with 1.5 eV or more for holes, were 0.5 eV too low on average. About a fifth of the library was added after this comparison: most of its magnets, ordered alloys and semimetals, every crystal of over 24 atoms, and those with Pr, Nd or a noble gas. Eleven electron barriers with those metals, seven of them Cr's, were then 0.77 eV off, or 0.43 without Cr on BN, which was 2.2 eV too low. Three more were stopped unfinished.", "properties": {"electron barrier": {"bar": "missed, with an error in a change of substrate of 0.63 eV, against a bar of 0.40 and 1.31 for predicting no change", "least_change_taken_as_resolved": "0.65 eV"}, "hole barrier": {"bar": "missed, with an error in a change of substrate of 0.80 eV, against a bar of 0.40 and 1.71 for predicting no change", "least_change_taken_as_resolved": "0.8 eV"}}, "failed": {"a barrier's change between two metals on one substrate": "an error of 0.44 eV, against a bar of 0.40 and 0.38 for predicting no change", "work of separation": "an error in a change of 1.04 J/m², against a bar of 0.45 and 0.54 for predicting no change"}}, "known_limit": "Against measurements of liquid metals on crystals with a gap, this method's works of separation did worse than predicting no change. They are those of ideal, clean faces, and can be many times the measured ones, above all on diamond, SiC and nitrides.", "warnings": ["Nothing tests how far the two crystals would react in time, or whether this interface could be grown. Other faces, endings or oxygen contents can give very different values."], "caution": "Some of these results are doubtful; see the notes after them.", "substrate": {"formula": "TiO2", "space_group": "P4_2/mnm", "lattice_lengths_A": [4.587, 4.587, 2.957], "face": "(100)", "cells_in_the_ending": 1, "outer_planes_before_relaxing": "O, Ti at 0.9 Å, O at 1.8 Å, O at 2.3 Å", "on_the_relaxed_bare_face": "each element's outermost atom lies at a depth of 0.0 Å for O and 1.0 Å for Ti", "hse06_gap_eV": 3.37, "r2scan_rvv10_gap_without_spin_orbit_coupling_eV": 2.21, "spin_orbit_coupling_included": false, "bare_ionisation_energy_eV": 8.38, "bare_electron_affinity_eV": 5.0}, "film": {"formula": "TiH2", "space_group": "I4/mmm", "lattice_lengths_A": [3.194, 3.194, 4.168], "face": "(112)", "cells_in_the_ending": 1, "outer_planes_before_relaxing": "TiH₂, TiH₂ at 1.5 Å", "on_the_relaxed_bare_face": "each element's outermost atom lies at a depth of 0.0 Å for H and 0.4 Å for Ti", "note": "The lattice lengths are the unstrained crystal's, and the bare levels the strained film's.", "bare_work_function_eV": 3.28}, "fit": "1 cell of TiH₂(112) on 1 of TiO₂(100), with [11-1] along [001], in 13.6 Å² and 45 atoms; the film is strained by +1.6% and −3.8% in the plane and +0.1% along its normal", "values": {"electron_barrier_eV": 0.48, "hole_barrier_eV": 2.9, "work_of_separation_J_per_m2": 2.25, "shortest_distance_across_A": 1.91, "interface_dipole_eV": -2.2}, "standard_errors": {"electron_barrier_eV": 0.2, "hole_barrier_eV": 0.2, "interface_dipole_eV": 0.2}, "definitions": {"electron_barrier_eV": "The substrate's conduction edge less the Fermi level.", "hole_barrier_eV": "The Fermi level less the substrate's valence edge.", "work_of_separation_J_per_m2": "The energy to part the interface into two relaxed slabs, with the film still strained.", "shortest_distance_across_A": "The shortest distance between an atom of the substrate and one of the film.", "interface_dipole_eV": "How far joining raises the film's levels against the substrate's, from where a common vacuum level puts them.", "standard_errors": "Rough allowances for tied endings, a field in a slab, charge in r²SCAN's bands or a semimetal's gap on the k-mesh. They aren't statistical, and leave out the method's own error."}, "search": ["the learned potential PET-MAD, with D3's dispersion, relaxed 32 placings, and has a work of separation of 2.31 J/m² for this one", "TiO₂ ends, before relaxing and in one cell of its face, in O, Ti at 0.9 Å, O at 1.8 Å, O at 2.3 Å", "TiH₂ ends, before relaxing and in one cell of its face, in TiH₂, TiH₂ at 1.5 Å"], "other_endings": [], "bonding": "shortest distance across 1.91 Å (Ti–O, the film's atom first); contacts within 1.17 times their covalent radii and 0.7 Å of both atoms' shortest: Ti–O 7.4 per nm² at 1.91 Å", "structure": {"cell_A": [[2.957, 0.0, 0.0], [0.0, 4.587, 0.0], [0.0, 0.0, 43.2]], "symbols": "O Ti O O Ti O O Ti O O Ti O O Ti O O Ti O O Ti O O Ti O Ti H H Ti H H Ti H H Ti H H Ti H H Ti H H Ti H H", "substrate_atoms": 24, "positions_from_the_learned_potential_A": [[2.96, 1.71, 7.01], [1.48, 2.21, 7.99], [0.0, 3.41, 8.77], [1.48, 1.0, 9.36], [2.95, 4.55, 10.23], [1.48, 3.74, 11.12], [0.0, 1.45, 11.64], [1.48, 2.29, 12.54], [0.0, 3.19, 13.44], [1.48, 0.9, 13.94], [0.0, 0.0, 14.84], [1.48, 3.69, 15.74], [0.0, 1.4, 16.23], [1.48, 2.29, 17.13], [0.0, 3.19, 18.03], [1.48, 0.9, 18.53], [0.0, 0.0, 19.42], [1.48, 3.71, 20.37], [0.0, 1.41, 20.89], [1.48, 2.3, 21.7], [2.96, 3.31, 22.65], [1.48, 1.11, 23.27], [0.0, 0.0, 23.91], [1.48, 3.99, 25.06], [1.75, 3.87, 35.76], [0.27, 2.75, 36.19], [0.26, 0.41, 36.19], [0.24, 1.58, 34.6], [1.72, 0.47, 34.45], [1.72, 2.68, 34.45], [1.69, 3.87, 32.99], [0.2, 2.68, 33.01], [0.21, 0.48, 33.01], [0.12, 1.58, 31.48], [1.6, 0.41, 31.48], [1.6, 2.75, 31.48], [1.53, 3.87, 29.97], [0.05, 2.69, 29.94], [0.05, 0.46, 29.94], [0.01, 1.58, 28.37], [1.49, 0.43, 28.44], [1.49, 2.72, 28.45], [1.48, 3.87, 26.98], [0.01, 2.67, 26.83], [0.01, 0.46, 26.86]], "relaxed_positions_A": [[2.96, 1.71, 7.01], [1.48, 2.21, 7.99], [0.0, 3.41, 8.77], [1.48, 1.0, 9.36], [2.95, 4.55, 10.23], [1.48, 3.74, 11.12], [0.0, 1.45, 11.64], [1.48, 2.29, 12.54], [0.0, 3.19, 13.44], [1.48, 0.9, 13.94], [0.0, 0.0, 14.84], [1.48, 3.69, 15.74], [0.0, 1.4, 16.23], [1.48, 2.29, 17.13], [0.0, 3.19, 18.03], [1.48, 0.9, 18.53], [0.0, 0.0, 19.42], [1.48, 3.68, 20.35], [0.0, 1.36, 20.89], [1.48, 2.31, 21.68], [2.96, 3.3, 22.66], [1.48, 1.09, 23.28], [0.01, -0.0, 23.91], [1.49, 3.95, 25.06], [1.7, 3.88, 35.83], [0.22, 2.75, 36.26], [0.22, 0.41, 36.26], [0.2, 1.58, 34.67], [1.68, 0.48, 34.52], [1.68, 2.69, 34.52], [1.64, 3.88, 33.06], [0.16, 2.68, 33.09], [0.16, 0.48, 33.09], [0.08, 1.59, 31.55], [1.55, 0.41, 31.55], [1.55, 2.76, 31.55], [1.51, 3.88, 30.03], [0.03, 2.69, 30.0], [0.03, 0.48, 30.0], [0.02, 1.58, 28.38], [1.5, 0.43, 28.47], [1.5, 2.74, 28.48], [1.49, 3.88, 26.97], [0.01, 2.67, 26.85], [0.01, 0.49, 26.87]], "largest_force_eV_per_A": 0.032}, "notes_on_the_results": {"warnings": ["The Fermi level has reached r²SCAN's own conduction band, whose carriers hold it back, so the barriers are less sure. The edges are read just behind the relaxed atoms."]}, "run_times": ["structure search with the learned potential PET-MAD and D3 (45 atoms): 83 s on 16 vCPUs (AMD EPYC).", "r²SCAN+rVV10 potentials and edges of a bulk crystal in our DFT code (6 atoms): 4 s on 16 vCPUs (AMD EPYC).", "HSE06 band edges of a bulk crystal in our DFT code (6 atoms): 6 s on 16 vCPUs (AMD EPYC).", "r²SCAN+rVV10 relaxation of a slab in our DFT code, 3 runs (21 to 45 atoms): 29 to 66 s each on 16 vCPUs (AMD EPYC, Intel Xeon).", "r²SCAN+rVV10 single point of a slab in our DFT code, 3 runs (21 to 45 atoms): 17 to 65 s each on 16 vCPUs (AMD EPYC)."]}